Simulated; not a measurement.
{"formula": "Ba2(Se2O5)(SeO3)", "space_group": "P-1", "property": "elastic stiffness", "method": {"name": "r²SCAN, from the stresses under strains of about 1% with the atoms relaxed, at 0 K", "program": "dft", "known_error": "In our tests of r²SCAN on semiconductors and insulators without moments, the bulk modulus was typically 6% from the measured one (167 crystals), and the shear modulus 4%, mostly too high (57)."}, "notes": ["The constants are the independent ones, in Voigt's notation, with x along a and y in the plane of a and b.", "The first three moduli are a polycrystal's, as Hill's means of Reuss's and Voigt's bounds, and they give the sound speeds and the Debye temperature. The hydrostatic bulk modulus is a single crystal's, in the limit of zero pressure. The minimum conductivity is Cahill's estimate of what vibrations alone would carry in the same solid fully disordered, at high temperature, and isn't the crystal's.", "An elastically stable crystal can still have unstable vibrations.", "The remaining notes are on the crystal's structure and ground state.", "The gap in r²SCAN is typically 20 to 30% too narrow, by our tests."], "caution": "The crystal's structure or ground state is in some doubt; see the notes after the results.", "structure": {"cell": {"a": 5.929, "b": 9.004, "c": 9.811, "alpha": 94.48, "beta": 95.78, "gamma": 105.14}, "sites": [["Ba", "2i", 0.1732, 0.3079, 0.0262], ["Ba", "2i", 0.2625, 0.543, 0.6465], ["Se", "2i", 0.1415, 0.1563, 0.3981], ["Se", "2i", 0.3395, 0.945, 0.836], ["Se", "2i", 0.3536, 0.6794, 0.2446], ["O", "2i", -0.1061, 0.0204, 0.2919], ["O", "2i", 0.0192, 0.2875, 0.4653], ["O", "2i", 0.0724, 0.5791, 0.1798], ["O", "2i", 0.2368, 0.7575, 0.855], ["O", "2i", 0.2681, 0.0347, 0.9728], ["O", "2i", 0.3027, 0.2431, 0.2818], ["O", "2i", 0.4001, 0.6173, 0.4001], ["O", "2i", 0.509, 0.5823, 0.1491]], "relaxed_in": "r²SCAN", "starting_structure": "a guess, made by putting other elements into another crystal's structure, and relaxing or resizing it with learned potentials"}, "values": {"bulk_modulus_GPa": 26.0, "shear_modulus_GPa": 11.1, "young_modulus_GPa": 29.1, "poisson_ratio": 0.31, "elastically_stable": true, "elastic_constants_GPa": {"C11": 46.0, "C12": 15.7, "C13": 29.4, "C22": 27.9, "C23": 19.2, "C33": 52.9, "C44": 11.7, "C55": 22.2, "C66": 7.4, "C14": 0.6, "C15": -5.2, "C16": -2.2, "C24": 1.8, "C25": -1.6, "C26": 0.0, "C34": -1.8, "C35": -4.3, "C36": 3.1, "C45": 2.3, "C46": -1.6, "C56": -0.2}, "density_g_per_cm3": 4.25, "hydrostatic_bulk_modulus_GPa": 23.7, "bulk_modulus_bounds_GPa": [23.7, 28.4], "shear_modulus_bounds_GPa": [9.7, 12.4], "universal_anisotropy_index": 1.6, "bulk_over_shear_modulus": 2.35, "young_moduli_along_x_y_z_GPa": [26.2, 19.7, 27.6], "linear_compressibilities_along_x_y_z_per_TPa": [11.1, 28.5, 2.58], "longitudinal_sound_speed_km_per_s": 3.1, "transverse_sound_speed_km_per_s": 1.61, "mean_sound_speed_km_per_s": 1.81, "debye_temperature_K": 201, "minimum_lattice_thermal_conductivity_W_per_m_K": 0.49}, "ground_state": {"method": "r²SCAN", "program": "dft", "energy_above_hull_meV_per_atom": 31, "magnetic_order": "none"}, "notes_on_the_results": {"notes": ["The remaining notes are on the crystal's structure and ground state.", "The crystal's relaxation moved far from the starting structure."]}, "run_times": {"this_property": ["r²SCAN relaxation in a fixed cell for the elastic constants, 13 runs (26 atoms, 45 k-points): from 35 s (7 steps) to 71 s (9 steps) on 16 vCPUs (AMD EPYC), summing to 11 min."]}}